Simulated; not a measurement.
{"material": "P4₂/mnm MgF₂(110) on F-43m CdS(110)", "family": "junctions of semiconductors and insulators", "design": {"substrate": "CdS F-43m", "film": "MgF2", "fit": 1}, "method": "One abrupt interface between two stoichiometric slabs in vacuum, at 0 K, with the film strained to the substrate. Indices are on the axes of each space group's standard setting. Each crystal was relaxed beforehand in r²SCAN+rVV10 in VASP. The learned potential PET-MAD ranked its faces and endings, and with D3 chose the arrangement, and but for magnetic metals and some other magnets set the film's thinning and inner displacements and each slab's far face, which DFT holds as they are. r²SCAN+rVV10 in our DFT code (PAW, 480 eV, dipole correction) relaxed up to 6 Å on each side of the interface, and the same atoms of each slab alone, for up to three pairs of endings. The values are those of the pair with the highest work of separation less the cost of its two cuts, which is the potential's. Band edges are those of the unstrained bulk crystals in HSE06, plus any spin–orbit shift from r²SCAN in VASP, lined up by the atoms' potentials in each slab's middle, and followed to the interface along any field there.", "check_against_measurements": {"summary": "The valence offsets were compared with published measurements on 103 pairs, whatever face was measured, and the conduction offsets on 40, many of them derived from measured gaps. They were 0.91 and 0.93 eV off (root mean square). Half of the valence offsets were within 0.38 eV, but 19 missed by over 1 eV, and the worst by 3.9 eV. Sorted afterwards, those with a face that is said to be made neutral by a partly filled plane, or with a warning of a field, did no better than predicting no change, and those with a gap of over 6 eV were about 1.2 eV off. The work and the dipole are unchecked. About a fifth of the library was added after this comparison: most of its magnets, ordered alloys and semimetals, every crystal of over 24 atoms, and those with Pr, Nd or a noble gas.", "properties": {"valence offset": {"bar": "missed, with a mean error in a change of 0.92 eV, against a bar of 0.35 and 1.76 for predicting no change", "least_change_taken_as_resolved": "0.95 eV"}, "conduction offset": {"bar": "missed, with a mean error in a change of 0.70 eV, against a bar of 0.35 and 1.42 for predicting no change", "least_change_taken_as_resolved": "0.95 eV"}}}, "known_limit": "Our DFT code often warns that a k-mesh, which is shifted off Γ, lacks the crystal's symmetry. For 107 bulk crystals with that warning, the HSE06 gaps were within 0.1 eV of VASP's. Its effect on the slabs is untested.", "warnings": ["Nothing tests whether the two crystals would react, or whether this interface could be grown. Other faces, endings or oxygen contents can give very different values."], "substrate": {"formula": "CdS", "space_group": "F-43m", "lattice_lengths_A": [5.862, 5.862, 5.862], "face": "(110)", "cells_in_the_ending": 1, "outer_planes_before_relaxing": "CdS, CdS at 2.1 Å", "hse06_gap_eV": 2.11, "r2scan_rvv10_gap_without_spin_orbit_coupling_eV": 1.5, "spin_orbit_coupling_included": true, "bare_ionisation_energy_eV": 6.7, "bare_electron_affinity_eV": 4.59}, "film": {"formula": "MgF2", "space_group": "P4_2/mnm", "lattice_lengths_A": [4.586, 4.586, 3.027], "face": "(110)", "cells_in_the_ending": 1, "outer_planes_before_relaxing": "F, Mg₂F₂ at 1.3 Å, F at 2.6 Å", "note": "The lattice lengths are the unstrained crystal's, and the bare levels the strained film's.", "hse06_gap_eV": 9.63, "r2scan_rvv10_gap_without_spin_orbit_coupling_eV": 8.14, "spin_orbit_coupling_included": false, "bare_ionisation_energy_eV": 11.64, "bare_electron_affinity_eV": 2.01}, "fit": "4 cells of MgF₂(110) on 3 of CdS(110), with [001] along [001], in 72.9 Å² and 210 atoms; the film is strained by −3.2% and −4.1% in the plane and +1.3% along its normal", "values": {"valence_offset_eV": -4.84, "conduction_offset_eV": 2.69, "work_of_separation_J_per_m2": 0.32, "shortest_distance_across_A": 2.34, "interface_dipole_eV": 0.11, "alignment": "straddling (type I), with the lower conduction edge in CdS and the higher valence edge in CdS"}, "standard_errors": {}, "definitions": {"valence_offset_eV": "The film's valence edge less the substrate's.", "conduction_offset_eV": "The film's conduction edge less the substrate's.", "work_of_separation_J_per_m2": "The energy to part the interface into two relaxed slabs, with the film still strained.", "shortest_distance_across_A": "The shortest distance between an atom of the substrate and one of the film.", "interface_dipole_eV": "How far joining raises the film's levels against the substrate's, from where a common vacuum level puts them."}, "search": ["the learned potential PET-MAD, with D3's dispersion, relaxed 32 placings, and has a work of separation of 0.35 J/m² for this one", "CdS ends, before relaxing and in one cell of its face, in CdS, CdS at 2.1 Å", "MgF₂ ends, before relaxing and in one cell of its face, in F, Mg₂F₂ at 1.3 Å, F at 2.6 Å"], "other_endings": [], "bonding": "shortest distance across 2.34 Å (F–Cd, the film's atom first); contacts within 1.17 times their covalent radii and 0.7 Å of both atoms' shortest: F–Cd 1.4 per nm² at 2.34 Å, Mg–S 1.4 per nm² at 2.87 Å", "structure": {"cell_A": [[0.0, 5.862, 0.0], [-12.435, 0.0, 0.0], [0.0, 0.0, 56.0]], "symbols": "Cd S Cd S Cd S Cd S Cd S Cd S Cd S Cd S Cd S Cd S Cd S Cd S Cd S Cd S Cd S Cd S Cd S Cd S Cd S Cd S Cd S Cd S Cd S Cd S Cd S Cd S Cd S Cd S Cd S Cd S Cd S Cd S Cd S F Mg Mg F F F F Mg Mg F F F F Mg Mg F F F F Mg Mg F F F F Mg Mg F F F F Mg Mg F F F F Mg Mg F F F F Mg Mg F F F F Mg Mg F F F F Mg Mg F F F F Mg Mg F F F F Mg Mg F F F F Mg Mg F F F F Mg Mg F F F F Mg Mg F F F F Mg Mg F F F F Mg Mg F F F F Mg Mg F F F F Mg Mg F F F F Mg Mg F F F F Mg Mg F F F F Mg Mg F F F F Mg Mg F F F F Mg Mg F F F", "substrate_atoms": 66, "positions_from_the_learned_potential_A": [[-8.28, 0.44, 7.67], [-6.21, 1.59, 7.02], [-6.21, 2.96, 9.12], [-8.28, 4.42, 9.29], [-8.29, 0.05, 11.36], [-6.21, 1.51, 11.26], [-6.22, 2.93, 13.37], [-8.29, 4.4, 13.37], [-8.29, 0.0, 15.44], [-6.22, 1.47, 15.44], [-6.22, 2.93, 17.51], [-8.29, 4.4, 17.51], [-8.29, 0.0, 19.58], [-6.22, 1.47, 19.58], [-6.22, 2.93, 21.66], [-8.29, 4.4, 21.66], [-8.18, 0.0, 23.73], [-6.18, 1.55, 23.83], [-6.18, 2.89, 26.08], [-8.2, 4.44, 25.84], [-8.43, 0.32, 27.65], [-6.27, 1.47, 28.2], [-4.14, 0.44, 7.67], [-2.06, 1.59, 7.02], [-2.07, 2.96, 9.12], [-4.14, 4.42, 9.29], [-4.14, 0.05, 11.36], [-2.07, 1.51, 11.26], [-2.07, 2.93, 13.37], [-4.15, 4.4, 13.37], [-4.15, 0.0, 15.44], [-2.07, 1.47, 15.44], [-2.07, 2.93, 17.51], [-4.15, 4.4, 17.51], [-4.15, 0.0, 19.58], [-2.07, 1.47, 19.58], [-2.07, 2.93, 21.66], [-4.15, 4.4, 21.66], [-4.19, 5.82, 23.78], [-2.15, 1.48, 23.72], [-2.13, 2.96, 25.85], [-4.17, 4.46, 25.95], [-4.01, 0.4, 27.79], [-1.78, 1.51, 27.82], [-12.43, 0.44, 7.67], [-10.36, 1.59, 7.02], [-10.36, 2.96, 9.12], [-12.43, 4.42, 9.29], [-12.43, 0.05, 11.36], [-10.36, 1.51, 11.26], [-10.36, 2.93, 13.37], [0.0, 4.4, 13.37], [0.0, 0.0, 15.44], [-10.36, 1.47, 15.44], [-10.36, 2.93, 17.51], [0.0, 4.4, 17.51], [0.0, 0.0, 19.58], [-10.36, 1.47, 19.58], [-10.36, 2.93, 21.66], [0.0, 4.4, 21.66], [-0.02, 0.15, 23.57], [-10.29, 1.43, 23.67], [-10.25, 2.98, 25.7], [-12.42, 4.25, 25.41], [-12.34, 0.26, 26.93], [-10.5, 1.62, 27.74], [-6.44, 5.18, 48.98], [-3.34, 5.18, 47.47], [-6.45, 0.79, 47.79], [-4.54, 0.78, 47.71], [-2.16, 0.78, 47.73], [-6.46, 5.18, 46.35], [-3.34, 5.18, 45.57], [-6.45, 5.18, 44.36], [-3.34, 0.78, 44.25], [-1.47, 0.78, 44.31], [-5.22, 0.78, 44.32], [-3.34, 5.18, 42.98], [-6.46, 5.18, 42.31], [-3.34, 5.18, 41.0], [-6.45, 0.78, 41.0], [-4.58, 0.79, 41.01], [-2.11, 0.78, 41.0], [-6.45, 5.18, 39.69], [-3.35, 5.18, 39.03], [-6.45, 5.18, 37.72], [-3.34, 0.78, 37.72], [-1.47, 0.79, 37.72], [-5.22, 0.78, 37.72], [-3.34, 5.18, 36.41], [-6.46, 5.18, 35.74], [-3.36, 5.18, 34.42], [-6.43, 0.81, 34.45], [-4.55, 0.8, 34.48], [-2.09, 0.77, 34.33], [-6.24, 5.17, 33.25], [-3.45, 5.15, 32.4], [-6.42, 5.17, 31.4], [-3.41, 0.81, 31.13], [-1.47, 0.74, 31.14], [-5.32, 0.8, 31.06], [-3.43, 5.23, 29.79], [-0.22, 5.18, 48.98], [-9.56, 5.18, 47.47], [-0.24, 0.79, 47.79], [-10.75, 0.78, 47.71], [-8.37, 0.78, 47.73], [-0.24, 5.18, 46.35], [-9.56, 5.18, 45.57], [-0.24, 5.18, 44.36], [-9.56, 0.78, 44.25], [-7.69, 0.78, 44.31], [-11.43, 0.78, 44.32], [-9.56, 5.18, 42.98], [-0.24, 5.18, 42.31], [-9.56, 5.18, 41.0], [-0.24, 0.78, 41.0], [-10.8, 0.79, 41.01], [-8.33, 0.78, 41.0], [-0.24, 5.18, 39.69], [-9.56, 5.18, 39.03], [-0.24, 5.18, 37.72], [-9.56, 0.78, 37.72], [-7.69, 0.79, 37.72], [-11.44, 0.78, 37.72], [-9.56, 5.18, 36.41], [-0.24, 5.18, 35.74], [-9.57, 5.18, 34.4], [-0.22, 0.79, 34.45], [-10.79, 0.79, 34.47], [-8.32, 0.78, 34.31], [-0.16, 5.17, 33.13], [-9.86, 5.17, 32.37], [-0.21, 5.17, 31.24], [-9.56, 0.79, 31.05], [-7.71, 0.67, 31.49], [-11.48, 0.78, 30.75], [-9.27, 5.2, 29.77], [-6.44, 2.25, 48.98], [-3.34, 2.25, 47.47], [-6.45, 3.72, 47.79], [-4.54, 3.71, 47.71], [-2.16, 3.71, 47.73], [-6.46, 2.25, 46.35], [-3.34, 2.25, 45.57], [-6.45, 2.25, 44.36], [-3.34, 3.71, 44.25], [-1.47, 3.71, 44.31], [-5.22, 3.71, 44.32], [-3.34, 2.25, 42.98], [-6.46, 2.25, 42.31], [-3.34, 2.25, 41.0], [-6.45, 3.71, 41.0], [-4.58, 3.72, 41.01], [-2.11, 3.71, 41.0], [-6.45, 2.25, 39.69], [-3.35, 2.25, 39.03], [-6.45, 2.25, 37.72], [-3.34, 3.71, 37.72], [-1.47, 3.72, 37.72], [-5.22, 3.71, 37.72], [-3.34, 2.25, 36.41], [-6.46, 2.25, 35.74], [-3.33, 2.26, 34.42], [-6.43, 3.69, 34.46], [-4.55, 3.7, 34.51], [-2.09, 3.73, 34.37], [-6.36, 2.26, 33.1], [-3.37, 2.3, 32.44], [-6.67, 2.23, 30.95], [-3.44, 3.72, 31.01], [-1.48, 3.74, 31.02], [-5.38, 3.71, 30.8], [-3.48, 2.22, 29.88], [-0.22, 2.25, 48.98], [-9.56, 2.25, 47.47], [-0.24, 3.72, 47.79], [-10.75, 3.71, 47.71], [-8.37, 3.71, 47.73], [-0.24, 2.25, 46.35], [-9.56, 2.25, 45.57], [-0.24, 2.25, 44.36], [-9.56, 3.71, 44.25], [-7.69, 3.71, 44.31], [-11.43, 3.71, 44.32], [-9.56, 2.25, 42.98], [-0.24, 2.25, 42.31], [-9.56, 2.25, 41.0], [-0.24, 3.71, 41.0], [-10.8, 3.72, 41.01], [-8.33, 3.71, 41.0], [-0.24, 2.25, 39.69], [-9.56, 2.25, 39.03], [-0.24, 2.25, 37.72], [-9.56, 3.71, 37.72], [-7.69, 3.72, 37.72], [-11.44, 3.71, 37.72], [-9.56, 2.25, 36.41], [-0.24, 2.25, 35.74], [-9.55, 2.25, 34.39], [-0.22, 3.71, 34.46], [-10.79, 3.71, 34.48], [-8.32, 3.72, 34.32], [-0.18, 2.26, 33.06], [-9.82, 2.26, 32.39], [-0.28, 2.24, 31.1], [-9.54, 3.73, 31.02], [-7.7, 3.8, 31.5], [-11.48, 3.7, 30.69], [-8.87, 2.26, 30.0]], "relaxed_positions_A": [[-8.28, 0.44, 7.67], [-6.21, 1.59, 7.02], [-6.21, 2.96, 9.12], [-8.28, 4.42, 9.29], [-8.29, 0.05, 11.36], [-6.21, 1.51, 11.26], [-6.22, 2.93, 13.37], [-8.29, 4.4, 13.37], [-8.29, 0.0, 15.44], [-6.22, 1.47, 15.44], [-6.22, 2.93, 17.51], [-8.29, 4.4, 17.51], [-8.29, 0.0, 19.58], [-6.22, 1.47, 19.58], [-6.22, 2.93, 21.66], [-8.29, 4.4, 21.66], [-8.18, -0.0, 23.72], [-6.18, 1.55, 23.84], [-6.17, 2.9, 26.06], [-8.2, 4.43, 25.84], [-8.4, 0.32, 27.64], [-6.25, 1.49, 28.2], [-4.14, 0.44, 7.67], [-2.06, 1.59, 7.02], [-2.07, 2.96, 9.12], [-4.14, 4.42, 9.29], [-4.14, 0.05, 11.36], [-2.07, 1.51, 11.26], [-2.07, 2.93, 13.37], [-4.15, 4.4, 13.37], [-4.15, 0.0, 15.44], [-2.07, 1.47, 15.44], [-2.07, 2.93, 17.51], [-4.15, 4.4, 17.51], [-4.15, 0.0, 19.58], [-2.07, 1.47, 19.58], [-2.07, 2.93, 21.66], [-4.15, 4.4, 21.66], [-4.19, 5.81, 23.77], [-2.14, 1.48, 23.72], [-2.12, 2.97, 25.82], [-4.15, 4.47, 25.95], [-3.98, 0.43, 27.77], [-1.76, 1.54, 27.83], [-12.43, 0.44, 7.67], [-10.36, 1.59, 7.02], [-10.36, 2.96, 9.12], [-12.43, 4.42, 9.29], [-12.43, 0.05, 11.36], [-10.36, 1.51, 11.26], [-10.36, 2.93, 13.37], [0.0, 4.4, 13.37], [0.0, 0.0, 15.44], [-10.36, 1.47, 15.44], [-10.36, 2.93, 17.51], [0.0, 4.4, 17.51], [0.0, 0.0, 19.58], [-10.36, 1.47, 19.58], [-10.36, 2.93, 21.66], [0.0, 4.4, 21.66], [-0.02, 0.14, 23.57], [-10.29, 1.43, 23.67], [-10.24, 2.97, 25.7], [-12.4, 4.27, 25.44], [-12.31, 0.28, 26.96], [-10.47, 1.63, 27.77], [-6.45, 5.19, 48.99], [-3.35, 5.18, 47.48], [-6.46, 0.79, 47.81], [-4.55, 0.78, 47.72], [-2.17, 0.79, 47.75], [-6.47, 5.18, 46.37], [-3.35, 5.18, 45.58], [-6.46, 5.18, 44.38], [-3.35, 0.79, 44.26], [-1.48, 0.79, 44.33], [-5.23, 0.79, 44.33], [-3.35, 5.18, 42.99], [-6.46, 5.18, 42.33], [-3.35, 5.18, 41.02], [-6.46, 0.79, 41.02], [-4.59, 0.79, 41.02], [-2.12, 0.78, 41.02], [-6.46, 5.18, 39.71], [-3.36, 5.18, 39.04], [-6.46, 5.18, 37.73], [-3.35, 0.79, 37.73], [-1.48, 0.79, 37.73], [-5.23, 0.78, 37.73], [-3.35, 5.18, 36.42], [-6.46, 5.18, 35.76], [-3.37, 5.18, 34.42], [-6.44, 0.81, 34.45], [-4.56, 0.81, 34.51], [-2.1, 0.77, 34.36], [-6.25, 5.17, 33.26], [-3.47, 5.15, 32.41], [-6.43, 5.18, 31.41], [-3.43, 0.81, 31.12], [-1.48, 0.74, 31.14], [-5.34, 0.82, 31.07], [-3.45, 5.24, 29.8], [-0.23, 5.19, 48.99], [-9.57, 5.18, 47.48], [-0.25, 0.79, 47.81], [-10.76, 0.78, 47.72], [-8.38, 0.79, 47.75], [-0.25, 5.18, 46.37], [-9.57, 5.18, 45.58], [-0.25, 5.18, 44.38], [-9.57, 0.79, 44.26], [-7.7, 0.79, 44.33], [-11.44, 0.79, 44.33], [-9.57, 5.18, 42.99], [-0.25, 5.18, 42.33], [-9.57, 5.18, 41.02], [-0.25, 0.79, 41.02], [-10.8, 0.79, 41.02], [-8.34, 0.78, 41.02], [-0.25, 5.18, 39.71], [-9.57, 5.18, 39.04], [-0.25, 5.18, 37.73], [-9.57, 0.79, 37.73], [-7.7, 0.79, 37.73], [-11.45, 0.78, 37.73], [-9.57, 5.18, 36.42], [-0.25, 5.18, 35.76], [-9.58, 5.18, 34.39], [-0.24, 0.79, 34.45], [-10.8, 0.8, 34.48], [-8.33, 0.78, 34.33], [-0.18, 5.17, 33.13], [-9.88, 5.18, 32.38], [-0.21, 5.17, 31.23], [-9.56, 0.79, 31.04], [-7.73, 0.67, 31.52], [-11.5, 0.79, 30.76], [-9.26, 5.2, 29.78], [-6.45, 2.25, 48.99], [-3.35, 2.25, 47.48], [-6.46, 3.72, 47.81], [-4.55, 3.72, 47.72], [-2.17, 3.72, 47.75], [-6.47, 2.25, 46.37], [-3.35, 2.25, 45.58], [-6.46, 2.25, 44.38], [-3.35, 3.72, 44.26], [-1.48, 3.72, 44.33], [-5.23, 3.72, 44.33], [-3.35, 2.25, 42.99], [-6.46, 2.25, 42.33], [-3.35, 2.25, 41.02], [-6.46, 3.72, 41.02], [-4.59, 3.72, 41.02], [-2.12, 3.71, 41.02], [-6.46, 2.25, 39.71], [-3.36, 2.25, 39.04], [-6.46, 2.25, 37.73], [-3.35, 3.72, 37.73], [-1.48, 3.72, 37.73], [-5.23, 3.71, 37.73], [-3.35, 2.25, 36.42], [-6.46, 2.25, 35.76], [-3.34, 2.26, 34.42], [-6.44, 3.69, 34.46], [-4.56, 3.7, 34.53], [-2.1, 3.73, 34.39], [-6.37, 2.26, 33.12], [-3.37, 2.3, 32.44], [-6.71, 2.24, 30.93], [-3.46, 3.72, 31.0], [-1.49, 3.75, 31.02], [-5.4, 3.71, 30.82], [-3.49, 2.22, 29.88], [-0.23, 2.25, 48.99], [-9.57, 2.25, 47.48], [-0.25, 3.72, 47.81], [-10.76, 3.72, 47.72], [-8.38, 3.72, 47.75], [-0.25, 2.25, 46.37], [-9.57, 2.25, 45.58], [-0.25, 2.25, 44.38], [-9.57, 3.72, 44.26], [-7.7, 3.72, 44.33], [-11.44, 3.72, 44.33], [-9.57, 2.25, 42.99], [-0.25, 2.25, 42.33], [-9.57, 2.25, 41.02], [-0.25, 3.72, 41.02], [-10.8, 3.72, 41.02], [-8.34, 3.71, 41.02], [-0.25, 2.25, 39.71], [-9.57, 2.25, 39.04], [-0.25, 2.25, 37.73], [-9.57, 3.72, 37.73], [-7.7, 3.72, 37.73], [-11.45, 3.71, 37.73], [-9.57, 2.25, 36.42], [-0.25, 2.25, 35.76], [-9.56, 2.25, 34.39], [-0.23, 3.71, 34.46], [-10.8, 3.71, 34.49], [-8.34, 3.73, 34.34], [-0.2, 2.26, 33.06], [-9.83, 2.26, 32.39], [-0.3, 2.24, 31.09], [-9.55, 3.74, 31.03], [-7.72, 3.82, 31.54], [-11.48, 3.69, 30.72], [-8.81, 2.27, 30.02]], "largest_force_eV_per_A": 0.026}, "notes_on_the_results": {"warnings": ["In the slab of MgF₂, the elements' potentials have shifted from the bulk's by amounts that differ by 0.32 eV, and their mean places its edges."]}, "run_times": ["structure search with the learned potential PET-MAD and D3 (210 atoms): 449 s on 16 vCPUs (AMD EPYC).", "r²SCAN+rVV10 potentials and edges of a bulk crystal in our DFT code, 2 runs (2 to 6 atoms): 3 to 13 s each on 16 vCPUs (AMD EPYC, Intel Xeon).", "HSE06 band edges of a bulk crystal in our DFT code, 2 runs (2 to 6 atoms): 5 to 7 s each on 16 vCPUs (Intel Xeon).", "r²SCAN+rVV10 relaxation of a slab in our DFT code, 3 runs (66 to 210 atoms): 43 to 1,033 s each on 16 vCPUs (AMD EPYC, Intel Xeon).", "r²SCAN+rVV10 single point of a slab in our DFT code, 3 runs (66 to 210 atoms): 35 to 267 s each on 16 vCPUs (AMD EPYC, Intel Xeon)."]}